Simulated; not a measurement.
{"material": "Pnma HfSi(210) on C2/m Y₂Si₂O₇(110)", "family": "metals on semiconductors and insulators", "design": {"substrate": "Y2Si2O7", "film": "HfSi", "fit": 1}, "method": "One abrupt interface between two stoichiometric slabs in vacuum, at 0 K, with the film strained to the substrate. Indices are on the axes of each space group's standard setting. Each crystal was relaxed beforehand in r²SCAN+rVV10 in VASP. The learned potential PET-MAD ranked its faces and endings, and with D3 chose the arrangement, and but for magnetic metals and some other magnets set the film's thinning and inner displacements and each slab's far face, which DFT holds as they are. r²SCAN+rVV10 in our DFT code (PAW, 480 eV, dipole correction) relaxed up to 6 Å on each side of the interface, and the same atoms of each slab alone, for up to three pairs of endings. The values are those of the pair with the highest work of separation less the cost of its two cuts, which is the potential's less what the bare slabs gain in DFT. Band edges are those of the unstrained bulk crystals in HSE06, plus any spin–orbit shift from r²SCAN in VASP, lined up by the atoms' potentials in each slab's middle, and followed to the interface along any field there.", "check_against_measurements": {"summary": "The barriers were compared with published measurements on 249 pairs, whatever face was measured and with a pair's two barriers related by its measured gap, and were 0.45 eV off for electrons and 0.53 for holes (root mean square), with the largest misses on wide gaps. Their differences between two substrates under one metal beat predicting none, though for electrons only narrowly without the gaps of over 5 eV, but those between two metals on one substrate didn't: they were 0.44 eV off against 0.38, though 70% of those measured at 0.2 eV or more had the right sign. The works were compared with those of 62 pairs, mostly from liquid drops on ceramics or glass and then raised by 28% (the median by which the solid metals' calculated surface energies exceed their liquids' measured surface tensions), and were 0.76 J/m² too high on average, most of all on nitrides, SiC and diamond, and their differences were worse than predicting none (1.04 against 0.54 J/m²). The dipole is unchecked. Where two metals' barriers were calculated to differ by 0.65 eV or more, the measured difference was typically a third of that, so a ranking of metals is the calculation's, and may not hold in real contacts. The 25 electron barriers that were calculated at 0.6 eV or less, with 1.5 eV or more for holes, were 0.5 eV too low on average. About a fifth of the library was added after this comparison: most of its magnets, ordered alloys and semimetals, every crystal of over 24 atoms, and those with Pr, Nd or a noble gas. Eleven electron barriers with those metals, seven of them Cr's, were then 0.77 eV off, or 0.43 without Cr on BN, which was 2.2 eV too low. Three more were stopped unfinished.", "properties": {"electron barrier": {"bar": "missed, with an error in a change of substrate of 0.63 eV, against a bar of 0.40 and 1.31 for predicting no change", "least_change_taken_as_resolved": "0.65 eV"}, "hole barrier": {"bar": "missed, with an error in a change of substrate of 0.80 eV, against a bar of 0.40 and 1.71 for predicting no change", "least_change_taken_as_resolved": "0.8 eV"}}, "failed": {"a barrier's change between two metals on one substrate": "an error of 0.44 eV, against a bar of 0.40 and 0.38 for predicting no change", "work of separation": "an error in a change of 1.04 J/m², against a bar of 0.45 and 0.54 for predicting no change"}}, "known_limit": "Against measurements of liquid metals on crystals with a gap, this method's works of separation did worse than predicting no change. They are those of ideal, clean faces, and can be many times the measured ones, above all on diamond, SiC and nitrides.", "warnings": ["Nothing tests how far the two crystals would react in time, or whether this interface could be grown. Other faces, endings or oxygen contents can give very different values."], "substrate": {"formula": "Y2Si2O7", "space_group": "C2/m", "lattice_lengths_A": [6.876, 8.965, 4.718], "face": "(110)", "cells_in_the_ending": 1, "outer_planes_before_relaxing": "O₂, Y at 0.4 Å, Si at 0.9 Å, O at 1.6 Å", "on_the_relaxed_bare_face": "each element's outermost atom lies at a depth of 0.0 Å for O, 0.6 Å for Y and 0.9 Å for Si", "hse06_gap_eV": 6.62, "r2scan_rvv10_gap_without_spin_orbit_coupling_eV": 5.37, "spin_orbit_coupling_included": true, "bare_ionisation_energy_eV": 7.84, "bare_electron_affinity_eV": 1.22}, "film": {"formula": "HfSi", "space_group": "Pnma", "lattice_lengths_A": [6.853, 3.761, 5.218], "face": "(210)", "cells_in_the_ending": 1, "outer_planes_before_relaxing": "Hf₂Si₂, Hf₂Si₂ at 0.8 Å, Hf₂Si₂ at 2.6 Å", "on_the_relaxed_bare_face": "each element's outermost atom lies at a depth of 0.0 Å for Si and 0.4 Å for Hf", "note": "The lattice lengths are the unstrained crystal's, and the bare levels the strained film's.", "bare_work_function_eV": 4.21}, "fit": "2 cells of HfSi(210) on 4 of Y₂Si₂O₇(110), with [001] along [1-14], in 105.8 Å² and 256 atoms; the film is strained by +1.4% and −1.8% in the plane and +0.3% along its normal", "values": {"electron_barrier_eV": 2.09, "hole_barrier_eV": 4.52, "work_of_separation_J_per_m2": 1.12, "shortest_distance_across_A": 2.19, "interface_dipole_eV": 0.89}, "standard_errors": {}, "definitions": {"electron_barrier_eV": "The substrate's conduction edge less the Fermi level.", "hole_barrier_eV": "The Fermi level less the substrate's valence edge.", "work_of_separation_J_per_m2": "The energy to part the interface into two relaxed slabs, with the film still strained.", "shortest_distance_across_A": "The shortest distance between an atom of the substrate and one of the film.", "interface_dipole_eV": "How far joining raises the film's levels against the substrate's, from where a common vacuum level puts them."}, "search": ["the learned potential PET-MAD, with D3's dispersion, relaxed 32 placings, and has a work of separation of 1.28 J/m² for this one", "Y₂Si₂O₇ ends, before relaxing and in one cell of its face, in O₂, Y at 0.4 Å, Si at 0.9 Å, O at 1.6 Å", "HfSi ends, before relaxing and in one cell of its face, in Hf₂Si₂, Hf₂Si₂ at 0.8 Å, Hf₂Si₂ at 2.6 Å"], "other_endings": [], "bonding": "shortest distance across 2.19 Å (Hf–O, the film's atom first); contacts within 1.17 times their covalent radii and 0.7 Å of both atoms' shortest: Hf–O 5.7 per nm² at 2.19–2.46 Å, Si–Y 5.7 per nm² at 2.79–3.20 Å, Hf–Y 0.9 per nm² at 3.46 Å", "structure": {"cell_A": [[8.736, 5.606, 0.0], [-1.398, 11.211, 0.0], [0.0, 0.0, 48.0]], "symbols": "O O Y Si O O O Si Y O O O O Y Si O O O Si Y O O O O Y Si O O O Si Y O O O O Y Si O O O Si Y O O O O Y Si O O O Si Y O O O O Y Si O O O Si Y O O O O Y Si O O O Si Y O O O O Y Si O O O Si Y O O O O Y Si O O O Si Y O O O O Y Si O O O Si Y O O O O Y Si O O O Si Y O O O O Y Si O O O Si Y O O O O Y Si O O O Si Y O O O O Y Si O O O Si Y O O O O Y Si O O O Si Y O O O O Y Si O O O Si Y O O Si Si Hf Hf Hf Hf Si Si Si Si Hf Hf Hf Hf Si Si Si Si Hf Hf Hf Hf Si Si Si Si Hf Hf Hf Hf Si Si Si Si Hf Hf Hf Hf Si Si Si Si Hf Hf Hf Hf Si Si Si Si Hf Hf Hf Hf Si Si Si Si Hf Hf Hf Hf Si Si Si Si Hf Hf Hf Hf Si Si Si Si Hf Hf Hf Hf Si Si", "substrate_atoms": 176, "positions_from_the_learned_potential_A": [[1.44, 11.61, 7.54], [8.34, 8.33, 7.27], [1.14, 4.12, 7.89], [2.1, 12.91, 8.22], [2.37, 2.68, 8.95], [3.05, 12.39, 9.48], [0.44, 4.53, 9.89], [-1.14, 11.32, 10.59], [1.89, 3.09, 11.09], [3.04, 5.03, 11.39], [1.18, 1.02, 11.59], [3.34, 2.36, 12.74], [0.75, 4.02, 12.77], [1.22, 11.5, 13.17], [4.26, 3.36, 13.64], [3.34, 4.51, 14.35], [0.26, 2.48, 14.81], [0.5, 11.67, 15.28], [0.98, 1.6, 15.99], [2.62, 4.67, 16.46], [3.1, 12.15, 16.86], [1.9, 2.6, 16.89], [4.04, 3.93, 18.12], [1.45, 5.58, 18.15], [1.92, 13.06, 18.55], [0.25, 4.93, 19.02], [0.02, 0.46, 19.73], [0.96, 4.04, 20.2], [2.6, 2.02, 20.66], [1.68, 3.16, 21.37], [2.62, 11.84, 21.85], [0.48, 2.51, 22.24], [2.6, 4.16, 22.27], [0.01, 5.52, 23.37], [1.47, 12.69, 23.73], [4.08, 3.46, 23.85], [0.22, 11.97, 24.48], [0.73, 1.88, 25.29], [1.25, 5.07, 25.42], [3.69, 4.28, 25.85], [2.37, 4.87, 26.6], [-0.05, 2.41, 27.31], [2.07, 3.53, 27.57], [2.63, 11.78, 27.04], [2.14, 6.01, 7.54], [7.65, 13.94, 7.27], [0.44, 9.73, 7.89], [2.8, 7.31, 8.22], [1.67, 8.29, 8.95], [3.75, 6.79, 9.48], [-0.26, 10.13, 9.89], [-0.44, 5.72, 10.59], [1.19, 8.7, 11.09], [2.34, 10.64, 11.39], [0.48, 6.63, 11.59], [2.64, 7.97, 12.74], [0.05, 9.62, 12.77], [1.92, 5.89, 13.17], [3.57, 8.97, 13.64], [2.64, 10.11, 14.35], [-0.44, 8.09, 14.81], [1.2, 6.06, 15.28], [0.28, 7.2, 15.99], [1.92, 10.28, 16.46], [3.79, 6.55, 16.86], [1.2, 8.2, 16.89], [3.34, 9.53, 18.12], [0.75, 11.19, 18.15], [2.62, 7.45, 18.55], [-0.45, 10.53, 19.02], [-0.68, 6.07, 19.73], [0.26, 9.65, 20.2], [1.9, 7.62, 20.66], [0.98, 8.77, 21.37], [3.32, 6.24, 21.85], [-0.22, 8.11, 22.24], [1.9, 9.77, 22.27], [-0.7, 11.09, 23.47], [2.21, 7.03, 23.73], [3.37, 9.02, 23.83], [0.9, 6.37, 24.43], [0.06, 7.53, 25.22], [0.75, 10.77, 25.52], [3.01, 9.4, 25.92], [1.95, 10.44, 26.58], [-0.36, 8.12, 27.33], [1.42, 9.47, 27.8], [2.55, 6.3, 27.28], [6.86, 6.01, 7.54], [3.63, 8.33, 7.27], [5.16, 9.73, 7.89], [7.52, 7.31, 8.22], [6.39, 8.29, 8.95], [8.47, 6.79, 9.48], [4.46, 10.13, 9.89], [4.28, 5.72, 10.59], [5.91, 8.7, 11.09], [7.06, 10.64, 11.39], [5.2, 6.63, 11.59], [7.36, 7.97, 12.74], [4.76, 9.62, 12.77], [6.64, 5.89, 13.17], [8.28, 8.97, 13.64], [7.36, 10.11, 14.35], [4.28, 8.09, 14.81], [5.92, 6.06, 15.28], [4.99, 7.2, 15.99], [6.64, 10.28, 16.46], [8.51, 6.55, 16.86], [5.92, 8.2, 16.89], [8.06, 9.53, 18.12], [5.46, 11.19, 18.15], [7.34, 7.45, 18.55], [4.26, 10.53, 19.02], [4.04, 6.07, 19.73], [4.98, 9.65, 20.2], [6.62, 7.62, 20.66], [5.69, 8.77, 21.37], [8.04, 6.24, 21.85], [4.49, 8.11, 22.24], [6.62, 9.77, 22.27], [4.01, 11.16, 23.53], [6.96, 7.17, 23.59], [8.13, 9.06, 23.97], [5.75, 6.37, 24.31], [4.87, 7.47, 25.12], [5.51, 11.08, 25.64], [7.57, 9.56, 26.18], [6.43, 10.54, 26.87], [4.1, 7.89, 27.06], [5.6, 9.5, 27.83], [7.36, 6.25, 27.5], [6.16, 11.61, 7.54], [2.93, 13.94, 7.27], [5.85, 4.12, 7.89], [6.82, 12.91, 8.22], [5.69, 13.89, 8.95], [7.77, 12.39, 9.48], [5.16, 4.53, 9.89], [3.58, 11.32, 10.59], [5.21, 14.3, 11.09], [7.76, 5.03, 11.39], [4.5, 12.23, 11.59], [6.66, 13.57, 12.74], [5.46, 4.02, 12.77], [5.94, 11.5, 13.17], [7.58, 14.57, 13.64], [6.66, 15.72, 14.35], [3.58, 13.69, 14.81], [5.22, 11.67, 15.28], [4.3, 12.81, 15.99], [5.94, 15.89, 16.46], [7.81, 12.15, 16.86], [5.22, 13.81, 16.89], [7.36, 15.14, 18.12], [6.16, 5.58, 18.15], [6.64, 13.06, 18.55], [4.96, 4.93, 19.02], [3.34, 11.67, 19.73], [5.68, 4.04, 20.2], [5.92, 13.23, 20.66], [4.99, 14.37, 21.37], [7.34, 11.84, 21.85], [3.79, 13.72, 22.24], [5.92, 15.37, 22.27], [4.85, 5.5, 23.28], [6.19, 12.72, 23.67], [7.33, 14.63, 23.99], [4.93, 12.11, 24.5], [4.1, 13.36, 25.17], [6.42, 5.21, 25.26], [6.91, 15.06, 26.31], [7.05, 4.82, 26.72], [3.05, 13.84, 27.14], [5.96, 4.17, 27.74], [7.0, 11.89, 27.64], [-0.08, 1.63, 40.73], [0.47, 8.04, 40.73], [6.26, 8.61, 40.32], [0.12, 10.74, 40.31], [2.49, 2.6, 39.84], [2.92, 8.91, 39.85], [0.1, 3.89, 39.97], [2.63, 11.57, 39.98], [7.16, 9.53, 38.04], [-1.15, 10.27, 38.05], [0.37, 8.03, 37.93], [-0.03, 1.74, 37.92], [1.0, 4.82, 37.4], [1.36, 11.11, 37.41], [2.98, 8.95, 37.21], [2.45, 2.56, 37.21], [1.25, 8.95, 35.53], [7.46, 6.91, 35.53], [-1.17, 10.26, 35.37], [7.18, 9.57, 35.36], [3.81, 9.87, 34.86], [1.22, 2.15, 34.87], [1.4, 11.18, 34.7], [0.94, 4.81, 34.7], [-0.33, 11.19, 33.02], [1.56, 6.35, 33.02], [7.42, 6.89, 32.82], [1.26, 9.01, 32.83], [2.28, 12.11, 32.36], [-0.31, 4.35, 32.33], [1.28, 2.19, 32.17], [3.76, 9.85, 32.13], [8.25, 7.83, 30.33], [-0.01, 8.53, 30.44], [1.53, 6.33, 30.4], [-0.28, 11.25, 30.4], [2.12, 3.19, 29.82], [2.35, 9.46, 29.82], [-0.26, 4.49, 29.61], [2.14, 12.19, 29.64], [4.28, 4.43, 40.73], [4.84, 10.84, 40.73], [1.89, 5.81, 40.32], [4.49, 13.54, 40.31], [6.86, 5.4, 39.84], [7.28, 11.71, 39.85], [4.47, 6.69, 39.97], [7.0, 14.37, 39.98], [2.79, 6.73, 38.04], [3.22, 13.07, 38.05], [4.74, 10.84, 37.93], [4.34, 4.54, 37.92], [5.37, 7.63, 37.4], [5.73, 13.91, 37.41], [7.34, 11.76, 37.21], [6.82, 5.36, 37.21], [5.61, 11.75, 35.53], [3.09, 4.1, 35.53], [3.2, 13.07, 35.37], [2.82, 6.77, 35.36], [-0.56, 7.07, 34.86], [5.59, 4.95, 34.87], [5.76, 13.99, 34.7], [5.31, 7.62, 34.7], [4.04, 14.01, 33.02], [5.93, 9.14, 32.93], [3.06, 4.11, 32.85], [5.61, 11.81, 32.82], [6.65, 14.89, 32.34], [4.04, 7.17, 32.4], [5.66, 5.02, 32.12], [-0.62, 7.01, 32.18], [3.92, 5.02, 30.38], [4.33, 11.4, 30.31], [5.85, 9.19, 30.09], [4.1, 14.06, 30.39], [6.54, 5.87, 29.58], [6.84, 12.18, 29.81], [4.06, 7.3, 29.78], [6.64, 14.86, 29.62]], "relaxed_positions_A": [[1.44, 11.61, 7.54], [8.34, 8.33, 7.27], [1.14, 4.12, 7.89], [2.1, 12.91, 8.22], [2.37, 2.68, 8.95], [3.05, 12.39, 9.48], [0.44, 4.53, 9.89], [-1.14, 11.32, 10.59], [1.89, 3.09, 11.09], [3.04, 5.03, 11.39], [1.18, 1.02, 11.59], [3.34, 2.36, 12.74], [0.75, 4.02, 12.77], [1.22, 11.5, 13.17], [4.26, 3.36, 13.64], [3.34, 4.51, 14.35], [0.26, 2.48, 14.81], [0.5, 11.67, 15.28], [0.98, 1.6, 15.99], [2.62, 4.67, 16.46], [3.1, 12.15, 16.86], [1.9, 2.6, 16.89], [4.04, 3.93, 18.12], [1.45, 5.58, 18.15], [1.92, 13.06, 18.55], [0.25, 4.93, 19.02], [0.02, 0.46, 19.73], [0.96, 4.04, 20.2], [2.6, 2.02, 20.66], [1.68, 3.16, 21.37], [2.62, 11.84, 21.85], [0.48, 2.51, 22.24], [2.6, 4.16, 22.27], [0.01, 5.52, 23.35], [1.48, 12.68, 23.7], [4.08, 3.45, 23.87], [0.23, 11.97, 24.47], [0.75, 1.89, 25.27], [1.27, 5.02, 25.37], [3.72, 4.29, 25.85], [2.39, 4.88, 26.58], [0.02, 2.45, 27.34], [2.1, 3.57, 27.58], [2.47, 11.88, 27.02], [2.14, 6.01, 7.54], [7.65, 13.94, 7.27], [0.44, 9.73, 7.89], [2.8, 7.31, 8.22], [1.67, 8.29, 8.95], [3.75, 6.79, 9.48], [-0.26, 10.13, 9.89], [-0.44, 5.72, 10.59], [1.19, 8.7, 11.09], [2.34, 10.64, 11.39], [0.48, 6.63, 11.59], [2.64, 7.97, 12.74], [0.05, 9.62, 12.77], [1.92, 5.89, 13.17], [3.57, 8.97, 13.64], [2.64, 10.11, 14.35], [-0.44, 8.09, 14.81], [1.2, 6.06, 15.28], [0.28, 7.2, 15.99], [1.92, 10.28, 16.46], [3.79, 6.55, 16.86], [1.2, 8.2, 16.89], [3.34, 9.53, 18.12], [0.75, 11.19, 18.15], [2.62, 7.45, 18.55], [-0.45, 10.53, 19.02], [-0.68, 6.07, 19.73], [0.26, 9.65, 20.2], [1.9, 7.62, 20.66], [0.98, 8.77, 21.37], [3.32, 6.24, 21.85], [-0.22, 8.11, 22.24], [1.9, 9.77, 22.27], [-0.7, 11.1, 23.44], [2.21, 7.03, 23.71], [3.37, 9.03, 23.83], [0.91, 6.36, 24.42], [0.07, 7.51, 25.22], [0.73, 10.72, 25.48], [3.09, 9.55, 25.87], [1.95, 10.47, 26.56], [-0.35, 8.09, 27.35], [1.52, 9.41, 27.75], [2.51, 6.35, 27.18], [6.86, 6.01, 7.54], [3.63, 8.33, 7.27], [5.16, 9.73, 7.89], [7.52, 7.31, 8.22], [6.39, 8.29, 8.95], [8.47, 6.79, 9.48], [4.46, 10.13, 9.89], [4.28, 5.72, 10.59], [5.91, 8.7, 11.09], [7.06, 10.64, 11.39], [5.2, 6.63, 11.59], [7.36, 7.97, 12.74], [4.76, 9.62, 12.77], [6.64, 5.89, 13.17], [8.28, 8.97, 13.64], [7.36, 10.11, 14.35], [4.28, 8.09, 14.81], [5.92, 6.06, 15.28], [4.99, 7.2, 15.99], [6.64, 10.28, 16.46], [8.51, 6.55, 16.86], [5.92, 8.2, 16.89], [8.06, 9.53, 18.12], [5.46, 11.19, 18.15], [7.34, 7.45, 18.55], [4.26, 10.53, 19.02], [4.04, 6.07, 19.73], [4.98, 9.65, 20.2], [6.62, 7.62, 20.66], [5.69, 8.77, 21.37], [8.04, 6.24, 21.85], [4.49, 8.11, 22.24], [6.62, 9.77, 22.27], [4.03, 11.17, 23.49], [6.94, 7.2, 23.55], [8.14, 9.06, 23.99], [5.75, 6.4, 24.3], [4.86, 7.48, 25.12], [5.54, 11.08, 25.6], [7.57, 9.54, 26.18], [6.42, 10.52, 26.86], [4.03, 7.97, 27.06], [5.56, 9.52, 27.82], [7.47, 6.25, 27.48], [6.16, 11.61, 7.54], [2.93, 13.94, 7.27], [5.85, 4.12, 7.89], [6.82, 12.91, 8.22], [5.69, 13.89, 8.95], [7.77, 12.39, 9.48], [5.16, 4.53, 9.89], [3.58, 11.32, 10.59], [5.21, 14.3, 11.09], [7.76, 5.03, 11.39], [4.5, 12.23, 11.59], [6.66, 13.57, 12.74], [5.46, 4.02, 12.77], [5.94, 11.5, 13.17], [7.58, 14.57, 13.64], [6.66, 15.72, 14.35], [3.58, 13.69, 14.81], [5.22, 11.67, 15.28], [4.3, 12.81, 15.99], [5.94, 15.89, 16.46], [7.81, 12.15, 16.86], [5.22, 13.81, 16.89], [7.36, 15.14, 18.12], [6.16, 5.58, 18.15], [6.64, 13.06, 18.55], [4.96, 4.93, 19.02], [3.34, 11.67, 19.73], [5.68, 4.04, 20.2], [5.92, 13.23, 20.66], [4.99, 14.37, 21.37], [7.34, 11.84, 21.85], [3.79, 13.72, 22.24], [5.92, 15.37, 22.27], [4.84, 5.51, 23.28], [6.2, 12.74, 23.64], [7.34, 14.63, 24.01], [4.94, 12.12, 24.48], [4.11, 13.35, 25.16], [6.48, 5.24, 25.22], [6.92, 15.05, 26.29], [7.1, 4.86, 26.68], [3.09, 13.89, 27.17], [5.97, 4.28, 27.69], [6.98, 11.87, 27.65], [-0.06, 1.53, 40.77], [0.5, 7.94, 40.77], [6.29, 8.51, 40.37], [0.15, 10.64, 40.35], [2.52, 2.49, 39.89], [2.94, 8.81, 39.9], [0.13, 3.78, 40.01], [2.66, 11.47, 40.02], [7.19, 9.43, 38.09], [-1.12, 10.16, 38.09], [0.4, 7.93, 37.97], [0.0, 1.63, 37.96], [1.03, 4.72, 37.44], [1.39, 11.0, 37.46], [3.0, 8.85, 37.25], [2.48, 2.45, 37.25], [1.28, 8.84, 35.57], [7.49, 6.8, 35.57], [-1.14, 10.16, 35.41], [7.21, 9.47, 35.4], [3.84, 9.76, 34.9], [1.25, 2.04, 34.92], [1.42, 11.08, 34.75], [0.97, 4.71, 34.74], [-0.33, 11.12, 33.07], [1.59, 6.29, 33.07], [7.43, 6.84, 32.86], [1.26, 8.94, 32.88], [2.27, 12.06, 32.38], [-0.32, 4.3, 32.36], [1.27, 2.15, 32.21], [3.74, 9.8, 32.16], [8.22, 7.78, 30.35], [-0.04, 8.51, 30.45], [1.49, 6.3, 30.46], [-0.32, 11.22, 30.45], [2.11, 3.16, 29.86], [2.33, 9.42, 29.82], [-0.27, 4.45, 29.63], [2.1, 12.14, 29.66], [4.31, 4.33, 40.77], [4.87, 10.74, 40.77], [1.92, 5.7, 40.37], [4.52, 13.44, 40.35], [6.89, 5.3, 39.89], [7.31, 11.61, 39.9], [4.5, 6.59, 40.01], [7.03, 14.27, 40.02], [2.82, 6.63, 38.09], [3.25, 12.96, 38.09], [4.77, 10.73, 37.97], [4.37, 4.43, 37.96], [5.39, 7.52, 37.44], [5.76, 13.81, 37.46], [7.37, 11.65, 37.25], [6.85, 5.25, 37.25], [5.64, 11.64, 35.57], [3.12, 4.0, 35.57], [3.23, 12.96, 35.41], [2.84, 6.66, 35.4], [-0.53, 6.96, 34.9], [5.62, 4.85, 34.92], [5.79, 13.88, 34.75], [5.34, 7.51, 34.74], [4.05, 13.94, 33.09], [5.94, 9.08, 32.97], [3.08, 4.04, 32.88], [5.61, 11.74, 32.87], [6.63, 14.85, 32.39], [4.04, 7.13, 32.42], [5.65, 4.99, 32.15], [-0.64, 6.96, 32.22], [3.91, 4.99, 30.34], [4.29, 11.37, 30.3], [5.83, 9.16, 30.12], [4.06, 14.01, 30.49], [6.52, 5.83, 29.51], [6.82, 12.14, 29.81], [4.03, 7.26, 29.76], [6.59, 14.81, 29.66]], "largest_force_eV_per_A": 0.062}, "run_times": ["structure search with the learned potential PET-MAD and D3 (256 atoms): 733 s on 16 vCPUs (AMD EPYC).", "r²SCAN+rVV10 potentials and edges of a bulk crystal in our DFT code (11 atoms): 6 s on 16 vCPUs (AMD EPYC).", "HSE06 band edges of a bulk crystal in our DFT code (11 atoms): 8 s on 16 vCPUs (AMD EPYC).", "r²SCAN+rVV10 relaxation of a slab in our DFT code, 3 runs (80 to 256 atoms): 82 to 752 s each on 16 vCPUs (AMD EPYC).", "r²SCAN+rVV10 single point of a slab in our DFT code (256 atoms): 497 s on 60 vCPUs (Intel Xeon).", "r²SCAN+rVV10 single point of a slab in our DFT code, 2 runs (80 to 176 atoms): 91 to 221 s each on 16 vCPUs (AMD EPYC)."]}